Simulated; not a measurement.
{"formula": "Pd4Sb", "space_group": "P-1", "property": "orbital make-up of the electronic states", "method": {"name": "r²SCAN, with Löwdin's projections of the states", "program": "our DFT code", "known_error": "In our tests on 61 crystals, our DFT code and VASP agreed within 0.05 eV on a centre and 1 point on a share nine times in ten, but another choice of orbitals often changes a share by 10 to 60% of itself, and typically moves a centre by 0.1 eV, or by 0.3 for an early metal's d and 0.7 for a metal's p."}, "notes": ["Our DFT code projects the states on free atoms' orbitals, made orthogonal by Löwdin's method, and our own script averages over energy, so counts and shares are approximate.", "A shell's centre is the mean energy of the middle 80% of its filled states, over all its element's atoms, and its marks are the means around their 10% and 90% points. Its count includes its share of the bonds, so a formally empty shell has one too.", "Energies are from the Fermi level, and states are counted down to −12 eV, or −17 for Sb 5s and Sb 5p. A shell may have gaps between its marks, so its centre is a mean and needn't be a level. Weight in a distant band can pull a mark far out, and the centre too.", "Densities of states are of both spins, and are converged to about 5%, except beside narrow peaks and in dips. Those at the Fermi level are averaged over about 0.1 eV, so beside a steep edge they take in its tail.", "The rest of the states lies in shells that aren't named, such as most elements' outer s, or in no orbital, as between the atoms. Most metals' empty p shells aren't projected on, so their neighbours' counts and shares take in part of that weight.", "These states are calculated without spin–orbit coupling, which would split Sb 5p."], "values": {"filled_shells": {"Pd 4d": {"electrons_per_atom": 9.4, "centre_eV": -2.77, "lower_mark_eV": -4.8, "upper_mark_eV": -1.0}, "Sb 5s": {"electrons_per_atom": 1.5, "centre_eV": -10.48, "lower_mark_eV": -11.4, "upper_mark_eV": -3.6}, "Sb 5p": {"electrons_per_atom": 3.1, "centre_eV": -4.73, "lower_mark_eV": -6.3, "upper_mark_eV": -1.2}}, "states_at_the_fermi_level_per_eV_per_atom": 0.46, "mean_states_per_eV_per_atom_in_ranges_from_the_fermi_level": {"−1.5 to 0 eV": 1.13, "−0.3 to 0 eV": 0.5, "0 to 0.3 eV": 0.45, "0 to 1.5 eV": 0.35}, "shares_at_the_fermi_level_percent": {"Pd 4d": 63, "Sb 5p": 19, "Sb 5s": 4, "the rest": 14}, "states_at_the_fermi_level_per_eV_per_atom_of_its_element": {"Pd 4d": 0.36, "Sb 5s": 0.095, "Sb 5p": 0.44}}, "structure": {"cell": {"a": 4.827, "b": 4.903, "c": 7.47, "alpha": 80.69, "beta": 74.04, "gamma": 72.23}, "sites": [["Pd", "2i", 0.0302, 0.2566, 0.3887], ["Pd", "2i", 0.2107, 0.2096, 0.9942], ["Pd", "2i", 0.4001, 0.6938, 0.8185], ["Pd", "2i", 0.4475, 0.2359, 0.5971], ["Sb", "2i", 0.1391, 0.7591, 0.2298]], "relaxed_in": "r²SCAN", "starting_structure": "a guess, made by putting other elements into another crystal's structure, and relaxing or resizing it with learned potentials"}, "ground_state": {"method": "r²SCAN", "program": "our DFT code", "energy_above_hull_meV_per_atom": 6, "magnetic_order": "none"}, "notes_on_the_results": {"notes": ["Within 1.5 eV of the Fermi level the density of states, per eV and atom and averaged over about 0.1 eV, is highest (1.95) at −1.45 eV. Within 1.5 eV of the Fermi level it is lowest (0.28) at +1.45 eV."]}, "run_times": {"this_property": ["Our DFT code, r²SCAN single point with density of states (10 atoms, 320 k-points, 1,890-point k-mesh for the density of states): 76 s on 16 vCPUs (AMD EPYC)."]}}